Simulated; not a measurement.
{"material": "Pbam PbZrO₃(100) on P2₁/c HfO₂(111)", "family": "junctions of semiconductors and insulators", "design": {"substrate": "HfO2", "film": "PbZrO3", "fit": 1}, "method": "One abrupt interface between two stoichiometric slabs in vacuum, at 0 K, with the film strained to the substrate. Indices are on the axes of each space group's standard setting. Each crystal was relaxed beforehand in r²SCAN+rVV10 in VASP. The learned potential PET-MAD ranked its faces and endings, and with D3 chose the arrangement, and but for magnetic metals and some other magnets set the film's thinning and inner displacements and each slab's far face, which DFT holds as they are. r²SCAN+rVV10 in our DFT code (PAW, 480 eV, dipole correction) relaxed up to 6 Å on each side of the interface, and the same atoms of each slab alone, for up to three pairs of endings. The values are those of the pair with the highest work of separation less the cost of its two cuts, which is the potential's less what the bare slabs gain in DFT. Band edges are those of the unstrained bulk crystals in HSE06, plus any spin–orbit shift from r²SCAN in VASP, lined up by the atoms' potentials in each slab's middle, and followed to the interface along any field there.", "check_against_measurements": {"summary": "The valence offsets were compared with published measurements on 103 pairs, whatever face was measured, and the conduction offsets on 40, many of them derived from measured gaps. They were 0.91 and 0.93 eV off (root mean square). Half of the valence offsets were within 0.38 eV, but 19 missed by over 1 eV, and the worst by 3.9 eV. Sorted afterwards, those with a face that is said to be made neutral by a partly filled plane, or with a warning of a field, did no better than predicting no change, and those with a gap of over 6 eV were about 1.2 eV off. The work and the dipole are unchecked. About a fifth of the library was added after this comparison: most of its magnets, ordered alloys and semimetals, every crystal of over 24 atoms, and those with Pr, Nd or a noble gas.", "properties": {"valence offset": {"bar": "missed, with a mean error in a change of 0.92 eV, against a bar of 0.35 and 1.76 for predicting no change", "least_change_taken_as_resolved": "0.95 eV"}, "conduction offset": {"bar": "missed, with a mean error in a change of 0.70 eV, against a bar of 0.35 and 1.42 for predicting no change", "least_change_taken_as_resolved": "0.95 eV"}}}, "warnings": ["Only those faces of PbZrO₃ that have small cells were tried, so it may have one of lower energy.", "Nothing tests how far the two crystals would react in time, or whether this interface could be grown. Other faces, endings or oxygen contents can give very different values."], "caution": "Some of these results are doubtful; see the notes after them.", "substrate": {"formula": "HfO2", "space_group": "P2_1/c", "lattice_lengths_A": [5.093, 5.17, 5.267], "face": "(111)", "cells_in_the_ending": 1, "outer_planes_before_relaxing": "O₂, O₂ at 0.6 Å, Hf₃ at 1.1 Å, Hf at 1.3 Å", "on_the_relaxed_bare_face": "each element's outermost atom lies at a depth of 0.0 Å for O and 0.9 Å for Hf", "hse06_gap_eV": 5.67, "r2scan_rvv10_gap_without_spin_orbit_coupling_eV": 4.57, "spin_orbit_coupling_included": true, "bare_ionisation_energy_eV": 8.06, "bare_electron_affinity_eV": 2.39}, "film": {"formula": "PbZrO3", "space_group": "Pbam", "lattice_lengths_A": [5.88, 11.804, 8.193], "face": "(100)", "cells_in_the_ending": 1, "outer_planes_before_relaxing": "PbO₂, PbZr₂ at 0.4 Å, O₆ at 1.7 Å, O₂ at 1.9 Å (the cut goes through a plane of Pb₂Zr₄O₂, and leaves it partly filled, with PbZr₂O₂)", "on_the_relaxed_bare_face": "each element's outermost atom lies at a depth of 0.0 Å for O, 0.7 Å for Zr and 0.7 Å for Pb", "note": "The lattice lengths are the unstrained crystal's, and the bare levels the strained film's.", "hse06_gap_eV": 3.53, "r2scan_rvv10_gap_without_spin_orbit_coupling_eV": 3.12, "spin_orbit_coupling_included": true, "bare_ionisation_energy_eV": 5.53, "bare_electron_affinity_eV": 1.99}, "fit": "1 cell of PbZrO₃(100) on 2 of HfO₂(111), with [001] along [10-1], in 97.4 Å² and 308 atoms; the film is strained by +4.5% and −3.7% in the plane and −0.3% along its normal", "values": {"valence_offset_eV": 2.33, "conduction_offset_eV": 0.2, "work_of_separation_J_per_m2": 1.05, "shortest_distance_across_A": 2.07, "interface_dipole_eV": -0.2, "alignment": "staggered (type II), with the lower conduction edge in HfO₂ and the higher valence edge in PbZrO₃"}, "standard_errors": {}, "definitions": {"valence_offset_eV": "The film's valence edge less the substrate's.", "conduction_offset_eV": "The film's conduction edge less the substrate's.", "work_of_separation_J_per_m2": "The energy to part the interface into two relaxed slabs, with the film still strained.", "shortest_distance_across_A": "The shortest distance between an atom of the substrate and one of the film.", "interface_dipole_eV": "How far joining raises the film's levels against the substrate's, from where a common vacuum level puts them."}, "search": ["the learned potential PET-MAD, with D3's dispersion, relaxed 32 placings of 2 pairs of endings, and has a work of separation of 1.13 J/m² for this one", "HfO₂ ends, before relaxing and in one cell of its face, in O₂, O₂ at 0.6 Å, Hf₃ at 1.1 Å, Hf at 1.3 Å", "PbZrO₃ ends, before relaxing and in one cell of its face, in PbO₂, PbZr₂ at 0.4 Å, O₆ at 1.7 Å, O₂ at 1.9 Å (the cut goes through a plane of Pb₂Zr₄O₂, and leaves it partly filled, with PbZr₂O₂)"], "other_endings": ["in the same DFT with PbZrO₃ ending in O₂, Pb₂Zr₂ at 0.4 Å, O₆ at 1.7 Å, O₂ at 1.9 Å (the cut goes through a plane of Pb₃Zr₄O₃, and leaves it partly filled, with Pb₂Zr₂O), which ranks 0.04 J/m² behind: valence offset +2.25 eV, conduction offset +0.12 eV, dipole −0.01 eV and work of separation 1.01 J/m², with a bare ionisation energy of 5.80 eV for PbZrO₃ and O–Hf nearest across (its joined cell's furthest atom, of Pb, moved 1.71 Å; less sure, for a rearranged joined cell)"], "bonding": "shortest distance across 2.07 Å (O–Hf, the film's atom first); contacts within 1.17 times their covalent radii and 0.7 Å of both atoms' shortest: O–Hf 2.1 per nm² at 2.07–2.12 Å, Zr–O 3.1 per nm² at 2.31–2.38 Å, Pb–Hf 1.0 per nm² at 3.50 Å", "structure": {"cell_A": [[4.178, 6.707, 0.0], [-10.337, 6.707, 0.0], [0.0, 0.0, 56.0]], "symbols": "O O O O Hf Hf Hf Hf O O O O O O O O Hf Hf Hf Hf O O O O O O O O Hf Hf Hf Hf O O O O O O O O Hf Hf Hf Hf O O O O O O O O Hf Hf Hf Hf O O O O O O O O Hf Hf Hf Hf O O O O O O O O Hf Hf Hf Hf O O O O O O O O Hf Hf Hf Hf O O O O O O O O Hf Hf Hf Hf O O O O O O O O Hf Hf Hf Hf O O O O O O O O Hf Hf Hf Hf O O O O O O O O Hf Hf Hf Hf O O O O O O O O Hf Hf Hf Hf O O O O O O O O Hf Hf Hf Hf O O O O O Pb O Zr Zr Pb O O O O O O O O O Pb Pb O Zr Zr Zr Zr O Pb Pb O O O O O O O O O O Pb Pb O Zr Zr Zr Zr O Pb Pb O O O O O O O O O O Pb Pb O Zr Zr Zr Zr O Pb Pb O O O O O O O O O O Pb Pb O Zr Zr Zr Zr O Pb Pb O O O O O O O O O O Pb Pb O Zr Zr Zr Zr O Pb Pb O O O O O O O O O O Pb Pb O Zr Zr Zr Zr O Pb Pb O O O O O O O O O Pb Zr Zr O Pb O", "substrate_atoms": 168, "positions_from_the_learned_potential_A": [[-4.29, 8.12, 7.17], [-7.19, 8.81, 7.43], [-2.01, 6.27, 7.48], [1.47, 5.43, 7.69], [3.31, 6.42, 8.11], [-7.52, 6.84, 8.18], [-5.31, 9.34, 8.36], [1.73, 3.39, 8.45], [-6.69, 10.98, 8.77], [-0.32, 3.4, 8.82], [-5.61, 7.57, 9.3], [-8.55, 8.25, 9.42], [-0.54, 5.86, 9.95], [3.81, 6.52, 10.15], [1.66, 4.09, 10.37], [-5.29, 9.81, 10.57], [-0.35, 4.08, 10.89], [-6.78, 11.27, 11.01], [-8.84, 7.26, 11.17], [-4.97, 7.73, 11.28], [-0.0, 2.0, 11.61], [-6.95, 7.68, 11.8], [-1.89, 5.28, 12.01], [2.54, 5.98, 12.27], [-7.28, 10.24, 12.72], [0.25, 4.25, 12.98], [-5.04, 8.6, 13.21], [-8.91, 7.53, 13.39], [-7.01, 8.5, 13.75], [-0.06, 2.28, 13.84], [2.09, 4.95, 13.98], [-1.29, 5.45, 14.07], [0.61, 6.42, 14.43], [-6.34, 12.05, 14.61], [1.79, 2.99, 14.84], [-1.02, 3.71, 15.1], [-0.51, 1.23, 15.53], [-6.41, 8.66, 15.79], [-1.35, 6.31, 16.02], [2.04, 5.24, 16.2], [-6.4, 12.91, 16.56], [0.55, 6.7, 16.65], [-4.56, 9.37, 16.79], [-7.94, 9.86, 16.88], [-6.05, 10.83, 17.24], [0.42, 3.05, 17.42], [-4.86, 7.41, 17.65], [-7.68, 8.12, 17.91], [0.09, 5.65, 18.34], [-2.72, 6.36, 18.6], [2.33, 4.02, 18.83], [-4.62, 9.65, 19.01], [0.36, 3.91, 19.37], [-6.11, 11.11, 19.46], [-8.13, 7.07, 19.61], [-4.26, 7.56, 19.69], [0.72, 1.83, 20.05], [-6.23, 7.46, 20.23], [-1.18, 5.11, 20.46], [3.27, 5.83, 20.72], [-6.57, 10.09, 21.17], [0.94, 4.05, 21.45], [-4.32, 8.41, 21.63], [-8.19, 7.36, 21.85], [-6.3, 8.35, 22.14], [0.63, 2.1, 22.32], [2.76, 4.8, 22.41], [-0.6, 5.26, 22.53], [1.25, 6.21, 22.89], [-5.64, 11.97, 23.05], [-7.83, 9.54, 23.29], [-0.38, 3.52, 23.57], [0.37, 1.12, 24.09], [-5.66, 8.51, 24.14], [-0.66, 6.09, 24.66], [2.71, 5.05, 24.62], [-2.7, 5.98, 24.99], [1.25, 6.53, 25.17], [-0.76, 2.45, 25.34], [-7.29, 9.69, 25.28], [-5.46, 10.62, 25.73], [1.11, 3.12, 26.02], [-4.1, 7.27, 26.0], [-6.95, 7.96, 26.27], [-1.21, 1.41, 7.17], [0.07, 8.81, 7.43], [-9.27, 6.27, 7.48], [-5.79, 5.43, 7.69], [-3.95, 6.42, 8.11], [-0.26, 6.84, 8.18], [-2.23, 2.63, 8.36], [-1.34, 10.1, 8.45], [-3.61, 4.27, 8.77], [-3.4, 10.11, 8.82], [1.65, 7.57, 9.3], [-1.29, 8.25, 9.42], [-7.8, 5.86, 9.95], [-3.44, 6.52, 10.15], [-5.6, 4.09, 10.37], [-2.21, 3.1, 10.57], [-3.43, 10.79, 10.89], [-3.7, 4.56, 11.01], [-1.58, 7.26, 11.17], [2.29, 7.73, 11.28], [-3.08, 8.71, 11.61], [0.3, 7.68, 11.8], [-4.97, 11.99, 12.01], [-4.71, 5.98, 12.27], [-4.2, 3.53, 12.72], [-2.83, 10.95, 12.98], [-1.96, 1.9, 13.21], [-1.65, 7.53, 13.39], [0.25, 8.5, 13.75], [-3.14, 8.99, 13.84], [-5.16, 4.95, 13.98], [-4.37, 12.15, 14.07], [-6.65, 6.42, 14.43], [-3.26, 5.34, 14.61], [-1.29, 9.7, 14.84], [-4.1, 10.42, 15.1], [-3.59, 7.94, 15.53], [0.85, 8.66, 15.79], [-8.61, 6.31, 16.02], [-5.22, 5.24, 16.2], [-3.32, 6.2, 16.56], [-6.71, 6.7, 16.65], [-1.48, 2.66, 16.79], [-0.69, 9.86, 16.88], [-2.97, 4.12, 17.24], [-2.66, 9.75, 17.42], [2.4, 7.41, 17.65], [-0.42, 8.12, 17.91], [-7.17, 5.65, 18.34], [-5.8, 13.07, 18.6], [-4.93, 4.02, 18.83], [-1.54, 2.94, 19.01], [-2.72, 10.62, 19.37], [-3.03, 4.4, 19.46], [-0.88, 7.07, 19.61], [-1.18, 0.86, 19.69], [-2.36, 8.53, 20.05], [1.03, 7.46, 20.23], [-4.26, 11.82, 20.46], [-3.99, 5.83, 20.72], [-3.46, 3.37, 21.19], [-2.11, 10.79, 21.43], [-1.23, 1.66, 21.68], [-0.94, 7.35, 21.84], [0.97, 8.3, 22.19], [-2.42, 8.81, 22.25], [-4.48, 4.78, 22.4], [-7.82, 5.29, 22.51], [-5.97, 6.27, 22.86], [-2.6, 5.26, 23.07], [-0.56, 9.53, 23.28], [-3.43, 10.22, 23.49], [-2.81, 7.81, 23.96], [-2.58, 1.72, 24.2], [-7.84, 5.95, 24.66], [-4.63, 5.07, 24.68], [-5.71, 12.64, 24.97], [-5.94, 6.71, 25.02], [-3.74, 9.22, 25.22], [-4.17, 2.96, 25.28], [-2.42, 4.02, 25.66], [-1.94, 9.61, 25.96], [3.22, 7.12, 26.04], [0.6, 8.13, 26.42], [-8.68, 7.33, 48.7], [-1.19, 2.42, 48.12], [-6.59, 10.69, 48.83], [-7.59, 9.03, 48.1], [-5.54, 12.33, 48.09], [-3.87, 8.96, 48.11], [-6.13, 8.36, 47.02], [-4.31, 11.29, 47.01], [-2.12, 9.5, 46.81], [-3.59, 7.14, 46.82], [3.47, 6.51, 46.96], [1.4, 3.14, 46.95], [1.36, 8.52, 46.79], [-1.31, 4.18, 46.82], [-6.08, 5.68, 45.45], [-1.61, 7.53, 45.75], [-3.26, 3.79, 45.63], [-4.39, 9.29, 44.95], [2.28, 7.25, 45.42], [0.22, 3.93, 45.43], [-2.92, 10.68, 45.35], [-5.0, 7.35, 45.35], [0.8, 5.87, 45.2], [-8.52, 7.22, 45.1], [-6.33, 10.52, 45.03], [-0.5, 2.02, 45.0], [-4.32, 11.86, 44.1], [-6.66, 8.12, 44.1], [1.51, 3.5, 43.82], [3.23, 6.22, 43.84], [-3.56, 6.65, 43.99], [-1.71, 9.63, 43.99], [-1.39, 4.48, 43.91], [1.12, 8.49, 43.91], [-9.02, 7.55, 42.79], [1.23, 5.6, 42.76], [-0.99, 2.37, 42.72], [-6.25, 10.47, 42.66], [-2.47, 5.66, 42.57], [-0.38, 9.01, 42.57], [-7.64, 9.01, 42.37], [-5.55, 12.37, 42.37], [-1.08, 7.12, 42.27], [-6.16, 5.72, 42.22], [-3.93, 8.95, 42.17], [-3.85, 4.19, 42.16], [-6.42, 7.87, 41.15], [-4.02, 11.73, 41.14], [-1.87, 9.51, 40.99], [-3.56, 6.84, 41.02], [3.38, 6.33, 41.01], [1.53, 3.31, 41.0], [0.99, 8.48, 40.85], [-1.41, 4.62, 40.86], [-5.76, 5.45, 39.85], [-1.49, 7.39, 39.83], [-3.44, 3.92, 39.79], [-4.35, 9.23, 39.73], [2.21, 7.34, 39.64], [0.12, 3.98, 39.64], [-2.96, 10.69, 39.44], [-5.05, 7.33, 39.44], [0.81, 5.88, 39.35], [-8.61, 7.27, 39.29], [-6.66, 10.74, 39.24], [-0.59, 2.1, 39.22], [-4.18, 11.83, 38.22], [-6.58, 7.97, 38.21], [1.61, 3.49, 38.06], [3.3, 6.16, 38.08], [-3.64, 6.66, 38.08], [-1.78, 9.68, 38.07], [-1.25, 4.52, 37.92], [1.15, 8.37, 37.93], [-9.02, 7.55, 36.92], [1.23, 5.6, 36.9], [-0.99, 2.37, 36.86], [-6.25, 10.47, 36.8], [-2.47, 5.66, 36.7], [-0.38, 9.01, 36.7], [-7.64, 9.01, 36.51], [-5.55, 12.37, 36.51], [-1.08, 7.12, 36.41], [-6.16, 5.72, 36.35], [-3.93, 8.95, 36.31], [-3.85, 4.19, 36.29], [-6.42, 7.87, 35.28], [-4.02, 11.73, 35.28], [-1.87, 9.51, 35.13], [-3.56, 6.84, 35.15], [3.38, 6.33, 35.15], [1.53, 3.31, 35.14], [0.99, 8.48, 34.99], [-1.41, 4.62, 35.0], [-5.76, 5.45, 33.98], [-1.49, 7.39, 33.97], [-3.44, 3.92, 33.92], [-4.35, 9.23, 33.87], [2.21, 7.34, 33.77], [0.12, 3.98, 33.77], [-2.96, 10.69, 33.57], [-5.05, 7.33, 33.57], [0.81, 5.88, 33.48], [-8.74, 7.3, 33.36], [-6.7, 10.8, 33.42], [-0.58, 2.09, 33.39], [-4.03, 11.87, 32.23], [-6.53, 7.85, 32.22], [1.69, 3.39, 32.33], [3.43, 6.16, 32.36], [-3.69, 6.69, 32.18], [-1.86, 9.69, 32.17], [-1.1, 4.47, 32.06], [1.23, 8.25, 32.07], [-9.14, 7.63, 31.09], [0.89, 5.85, 31.07], [-1.11, 2.45, 31.02], [-6.24, 10.5, 30.96], [-2.49, 5.66, 30.77], [-0.43, 8.99, 30.8], [-7.66, 9.08, 30.76], [-5.68, 12.42, 30.64], [-1.05, 7.06, 31.24], [-6.4, 5.81, 30.5], [-3.84, 8.8, 30.43], [-3.47, 3.92, 30.65], [-6.8, 7.81, 29.37], [-8.32, 5.43, 29.34], [-1.85, 9.18, 29.33], [-3.35, 6.83, 29.37], [3.37, 6.53, 29.22], [1.53, 3.19, 29.18], [0.67, 7.93, 29.24], [-0.97, 5.1, 29.16], [-1.62, 7.44, 28.0], [2.12, 7.48, 28.02], [0.28, 4.07, 28.01], [1.19, 5.72, 27.1], [-8.46, 7.32, 28.03], [-1.03, 2.55, 27.47]], "relaxed_positions_A": [[-4.29, 8.12, 7.17], [-7.19, 8.81, 7.43], [-2.01, 6.27, 7.48], [1.47, 5.43, 7.69], [3.31, 6.42, 8.11], [-7.52, 6.84, 8.18], [-5.31, 9.34, 8.36], [1.73, 3.39, 8.45], [-6.69, 10.98, 8.77], [-0.32, 3.4, 8.82], [-5.61, 7.57, 9.3], [-8.55, 8.25, 9.42], [-0.54, 5.86, 9.95], [3.81, 6.52, 10.15], [1.66, 4.09, 10.37], [-5.29, 9.81, 10.57], [-0.35, 4.08, 10.89], [-6.78, 11.27, 11.01], [-8.84, 7.26, 11.17], [-4.97, 7.73, 11.28], [-0.0, 2.0, 11.61], [-6.95, 7.68, 11.8], [-1.89, 5.28, 12.01], [2.54, 5.98, 12.27], [-7.28, 10.24, 12.72], [0.25, 4.25, 12.98], [-5.04, 8.6, 13.21], [-8.91, 7.53, 13.39], [-7.01, 8.5, 13.75], [-0.06, 2.28, 13.84], [2.09, 4.95, 13.98], [-1.29, 5.45, 14.07], [0.61, 6.42, 14.43], [-6.34, 12.05, 14.61], [1.79, 2.99, 14.84], [-1.02, 3.71, 15.1], [-0.51, 1.23, 15.53], [-6.41, 8.66, 15.79], [-1.35, 6.31, 16.02], [2.04, 5.24, 16.2], [-6.4, 12.91, 16.56], [0.55, 6.7, 16.65], [-4.56, 9.37, 16.79], [-7.94, 9.86, 16.88], [-6.05, 10.83, 17.24], [0.42, 3.05, 17.42], [-4.86, 7.41, 17.65], [-7.68, 8.12, 17.91], [0.09, 5.65, 18.34], [-2.72, 6.36, 18.6], [2.33, 4.02, 18.83], [-4.62, 9.65, 19.01], [0.36, 3.91, 19.37], [-6.11, 11.11, 19.46], [-8.13, 7.07, 19.61], [-4.26, 7.56, 19.69], [0.72, 1.83, 20.05], [-6.23, 7.46, 20.23], [-1.18, 5.11, 20.46], [3.27, 5.83, 20.72], [-6.57, 10.09, 21.16], [0.95, 4.06, 21.43], [-4.32, 8.43, 21.62], [-8.19, 7.36, 21.84], [-6.3, 8.35, 22.14], [0.63, 2.11, 22.32], [2.76, 4.8, 22.41], [-0.6, 5.26, 22.54], [1.26, 6.22, 22.87], [-5.64, 11.97, 23.03], [-7.82, 9.54, 23.28], [-0.37, 3.53, 23.55], [0.37, 1.11, 24.07], [-5.67, 8.52, 24.13], [-0.66, 6.1, 24.62], [2.72, 5.06, 24.6], [-2.7, 6.0, 25.0], [1.24, 6.53, 25.18], [-0.76, 2.45, 25.35], [-7.29, 9.69, 25.29], [-5.45, 10.63, 25.72], [1.1, 3.15, 25.98], [-4.11, 7.29, 25.99], [-6.95, 7.97, 26.25], [-1.21, 1.41, 7.17], [0.07, 8.81, 7.43], [-9.27, 6.27, 7.48], [-5.79, 5.43, 7.69], [-3.95, 6.42, 8.11], [-0.26, 6.84, 8.18], [-2.23, 2.63, 8.36], [-1.34, 10.1, 8.45], [-3.61, 4.27, 8.77], [-3.4, 10.11, 8.82], [1.65, 7.57, 9.3], [-1.29, 8.25, 9.42], [-7.8, 5.86, 9.95], [-3.44, 6.52, 10.15], [-5.6, 4.09, 10.37], [-2.21, 3.1, 10.57], [-3.43, 10.79, 10.89], [-3.7, 4.56, 11.01], [-1.58, 7.26, 11.17], [2.29, 7.73, 11.28], [-3.08, 8.71, 11.61], [0.3, 7.68, 11.8], [-4.97, 11.99, 12.01], [-4.71, 5.98, 12.27], [-4.2, 3.53, 12.72], [-2.83, 10.95, 12.98], [-1.96, 1.9, 13.21], [-1.65, 7.53, 13.39], [0.25, 8.5, 13.75], [-3.14, 8.99, 13.84], [-5.16, 4.95, 13.98], [-4.37, 12.15, 14.07], [-6.65, 6.42, 14.43], [-3.26, 5.34, 14.61], [-1.29, 9.7, 14.84], [-4.1, 10.42, 15.1], [-3.59, 7.94, 15.53], [0.85, 8.66, 15.79], [-8.61, 6.31, 16.02], [-5.22, 5.24, 16.2], [-3.32, 6.2, 16.56], [-6.71, 6.7, 16.65], [-1.48, 2.66, 16.79], [-0.69, 9.86, 16.88], [-2.97, 4.12, 17.24], [-2.66, 9.75, 17.42], [2.4, 7.41, 17.65], [-0.42, 8.12, 17.91], [-7.17, 5.65, 18.34], [-5.8, 13.07, 18.6], [-4.93, 4.02, 18.83], [-1.54, 2.94, 19.01], [-2.72, 10.62, 19.37], [-3.03, 4.4, 19.46], [-0.88, 7.07, 19.61], [-1.18, 0.86, 19.69], [-2.36, 8.53, 20.05], [1.03, 7.46, 20.23], [-4.26, 11.82, 20.46], [-3.99, 5.83, 20.72], [-3.47, 3.37, 21.18], [-2.11, 10.8, 21.42], [-1.24, 1.68, 21.66], [-0.94, 7.35, 21.83], [0.97, 8.31, 22.2], [-2.43, 8.81, 22.26], [-4.47, 4.79, 22.41], [-7.82, 5.29, 22.52], [-5.96, 6.28, 22.86], [-2.6, 5.27, 23.06], [-0.55, 9.53, 23.28], [-3.43, 10.23, 23.49], [-2.82, 7.81, 23.95], [-2.58, 1.73, 24.18], [-7.84, 5.96, 24.63], [-4.61, 5.08, 24.67], [-5.71, 12.64, 24.97], [-5.94, 6.73, 25.02], [-3.74, 9.24, 25.23], [-4.16, 2.97, 25.28], [-2.4, 4.03, 25.64], [-1.94, 9.64, 25.92], [3.21, 7.13, 26.02], [0.62, 8.14, 26.4], [-8.7, 7.32, 48.7], [-1.21, 2.41, 48.13], [-6.61, 10.68, 48.83], [-7.61, 9.02, 48.11], [-5.56, 12.32, 48.1], [-3.89, 8.95, 48.11], [-6.15, 8.35, 47.03], [-4.33, 11.28, 47.01], [-2.14, 9.49, 46.82], [-3.61, 7.13, 46.82], [3.45, 6.5, 46.97], [1.38, 3.13, 46.95], [1.34, 8.51, 46.8], [-1.33, 4.17, 46.82], [-6.1, 5.67, 45.46], [-1.63, 7.52, 45.76], [-3.28, 3.78, 45.63], [-4.41, 9.28, 44.96], [2.26, 7.24, 45.42], [0.2, 3.92, 45.43], [-2.94, 10.67, 45.35], [-5.02, 7.34, 45.35], [0.78, 5.85, 45.21], [-8.54, 7.21, 45.11], [-6.35, 10.51, 45.04], [-0.52, 2.01, 45.01], [-4.34, 11.85, 44.1], [-6.68, 8.1, 44.11], [1.49, 3.49, 43.82], [3.21, 6.21, 43.85], [-3.58, 6.64, 43.99], [-1.73, 9.62, 43.99], [-1.41, 4.46, 43.92], [1.1, 8.48, 43.92], [-9.04, 7.54, 42.79], [1.21, 5.58, 42.77], [-1.01, 2.35, 42.73], [-6.27, 10.46, 42.67], [-2.49, 5.64, 42.57], [-0.4, 9.0, 42.57], [-7.66, 8.99, 42.38], [-5.57, 12.35, 42.38], [-1.1, 7.11, 42.27], [-6.18, 5.71, 42.22], [-3.95, 8.94, 42.18], [-3.87, 4.18, 42.16], [-6.44, 7.86, 41.15], [-4.04, 11.71, 41.15], [-1.89, 9.5, 41.0], [-3.58, 6.83, 41.02], [3.36, 6.32, 41.01], [1.51, 3.3, 41.0], [0.97, 8.47, 40.86], [-1.43, 4.61, 40.87], [-5.78, 5.44, 39.85], [-1.51, 7.38, 39.84], [-3.46, 3.91, 39.79], [-4.37, 9.22, 39.74], [2.19, 7.33, 39.64], [0.1, 3.97, 39.64], [-2.98, 10.68, 39.44], [-5.07, 7.32, 39.44], [0.79, 5.87, 39.35], [-8.63, 7.25, 39.29], [-6.68, 10.73, 39.24], [-0.61, 2.09, 39.23], [-4.2, 11.82, 38.22], [-6.6, 7.96, 38.21], [1.59, 3.48, 38.06], [3.28, 6.14, 38.08], [-3.66, 6.65, 38.08], [-1.8, 9.67, 38.07], [-1.27, 4.51, 37.93], [1.13, 8.36, 37.93], [-9.04, 7.54, 36.92], [1.21, 5.58, 36.9], [-1.01, 2.35, 36.86], [-6.27, 10.46, 36.8], [-2.49, 5.64, 36.71], [-0.4, 9.0, 36.71], [-7.66, 8.99, 36.51], [-5.57, 12.35, 36.51], [-1.1, 7.11, 36.41], [-6.18, 5.71, 36.35], [-3.95, 8.94, 36.31], [-3.87, 4.18, 36.29], [-6.44, 7.86, 35.28], [-4.04, 11.71, 35.28], [-1.89, 9.5, 35.13], [-3.58, 6.83, 35.15], [3.36, 6.32, 35.15], [1.51, 3.3, 35.14], [0.97, 8.47, 34.99], [-1.43, 4.61, 35.0], [-5.78, 5.44, 33.99], [-1.51, 7.38, 33.97], [-3.46, 3.91, 33.93], [-4.37, 9.22, 33.87], [2.19, 7.33, 33.77], [0.1, 3.97, 33.77], [-2.98, 10.68, 33.58], [-5.07, 7.32, 33.58], [0.79, 5.87, 33.48], [-8.75, 7.29, 33.38], [-6.74, 10.8, 33.47], [-0.61, 2.08, 33.35], [-4.04, 11.87, 32.22], [-6.56, 7.83, 32.21], [1.67, 3.38, 32.33], [3.41, 6.14, 32.35], [-3.71, 6.68, 32.17], [-1.88, 9.68, 32.14], [-1.11, 4.47, 32.04], [1.22, 8.22, 32.05], [-9.15, 7.61, 31.07], [0.88, 5.83, 31.09], [-1.11, 2.42, 31.03], [-6.23, 10.47, 30.95], [-2.52, 5.64, 30.79], [-0.44, 8.99, 30.8], [-7.66, 9.07, 30.77], [-5.69, 12.39, 30.67], [-1.06, 7.05, 31.19], [-6.42, 5.8, 30.53], [-3.83, 8.77, 30.42], [-3.45, 3.89, 30.59], [-6.81, 7.79, 29.37], [-8.32, 5.4, 29.34], [-1.84, 9.15, 29.31], [-3.35, 6.79, 29.36], [3.41, 6.5, 29.19], [1.52, 3.16, 29.17], [0.67, 7.9, 29.21], [-0.97, 5.1, 29.12], [-1.6, 7.36, 28.03], [2.14, 7.48, 28.04], [0.28, 4.07, 28.01], [1.2, 5.72, 27.09], [-8.48, 7.28, 28.08], [-1.02, 2.55, 27.45]], "largest_force_eV_per_A": 0.05}, "notes_on_the_results": {"warnings": ["PbZrO₃'s bare levels, and so the dipole, are those of its partly filled plane, and may be far from a real surface's. So may the line-up, where the crystals hardly bond."]}, "run_times": ["structure search with the learned potential PET-MAD and D3 (308 atoms): 826 s on 16 vCPUs (Intel Xeon).", "r²SCAN+rVV10 potentials and edges of a bulk crystal in our DFT code, 2 runs (12 to 40 atoms): 13 to 16 s each on 16 vCPUs (AMD EPYC, Intel Xeon).", "HSE06 band edges of a bulk crystal in our DFT code (12 atoms): 9 s on 16 vCPUs (AMD EPYC).", "HSE06 band edges of a bulk crystal in our DFT code (40 atoms): 50 s on 60 vCPUs (AMD EPYC).", "r²SCAN+rVV10 relaxation of a slab in our DFT code, 5 runs (140 to 308 atoms): 136 to 2,548 s each on 16 vCPUs (AMD EPYC, Intel Xeon).", "r²SCAN+rVV10 single point of a slab in our DFT code, 2 runs (308 atoms): 416 to 729 s each on 60 vCPUs (Intel Xeon).", "r²SCAN+rVV10 single point of a slab in our DFT code, 3 runs (140 to 168 atoms): 119 to 251 s each on 16 vCPUs (AMD EPYC, Intel Xeon)."]}